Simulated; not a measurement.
{"material": "amorphous C₉₄Si₆ at 3.253 g/cm³", "nominal_atomic_percent": {"C": 94.0, "Si": 6.0}, "how_its_cells_were_made": "Learned potentials (NEPs) cooled 6 melts of about 100 atoms (starting temperature 5300 K) at 47 K/ps, at the stated density. Of several coolings of each, the amorphous one of lowest energy was annealed by the learned potential PET-MAD. The amorphous ones were 1 from NEP89. VASP, in r²SCAN+rVV10 without spin, then relaxed each glass's atoms at 0 K. Springs hindered gas molecules from forming while it was hot. The density is an input. So fast a quench leaves far more dangling bonds than a real film has, and the composition may really crystallise or unmix.", "no_result": "Its thermal conductivity was to be calculated by the theory of Allen and Feldman, in r²SCAN+rVV10 by our DFT code. Our mean needs 3 amorphous cells with a value, and it had 1.", "notes_on_the_results": {"remarks": ["5 of the 6 melts ended with crystallites or stacked layers, and are left out."]}, "run_times": ["r²SCAN+rVV10 relaxation, perturbation theory and Allen–Feldman sums in our DFT code (100 atoms): 260 s on 16 vCPUs (AMD EPYC)."]}